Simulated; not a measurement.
{"material": "amorphous Si₅₀La₄₁Ti₉ oxynitride with 33% N", "family": "silicate, aluminate and oxynitride glasses", "design": {"Al": 0, "Mg": 0, "Sr": 0, "La": 41, "Y": 0, "Sc": 0, "Ta": 0, "Ti": 9, "nitrogen": 33}, "nominal_atomic_percent": {"Si": 19.68, "La": 16.14, "Ti": 3.54, "O": 40.63, "N": 20.01}, "method": "One small cell of this glass, which a learned potential quenched from the melt. r²SCAN in the DFT code relaxed the atoms without spin, in a cell whose volume the potential had set, and HSE06 was run on the result. A gap lies between a cell's highest filled and lowest empty levels at Γ, so tail and defect states count. The formation energy is from the elements' crystals and O₂ and N₂ molecules, with no correction. The quench is many orders of magnitude faster than any real melt's, and the glass has no hydrogen or pores, so a deposited film may be denser or lighter. This composition may crystallise, unmix or lose nitrogen when it is really melted.", "check_against_measurements": "None of these values has been checked against measurements.", "atoms_in_the_cell": {"La": 12, "N": 16, "O": 32, "Si": 16, "Ti": 3}, "shows_crystalline_order": false, "formation_energy_ev_per_atom": -2.617, "r2scan_gap_ev": 2.768, "hse06_gap_ev": 3.797, "relaxation": {"converged": true, "steps": 7, "energy_change_ev": -0.229, "largest_force_left_ev_per_angstrom": 0.067}, "structure_from_the_learned_potential": {"cubic_cell_side_angstrom": 10.367, "positions_angstrom": {"La": [[5.038, 4.104, 4.248], [10.025, 8.242, 9.976], [10.022, 0.396, 5.144], [3.123, 8.047, 0.26], [6.691, 7.211, 9.33], [8.148, 0.82, 8.74], [7.91, 8.437, 2.854], [8.02, 5.01, 1.522], [0.926, 1.71, 0.55], [2.914, 7.529, 6.584], [1.458, 3.378, 7.017], [5.911, 0.288, 5.57]], "N": [[6.03, 8.51, 4.206], [9.66, 5.591, 3.284], [0.181, 3.861, 9.602], [5.169, 4.202, 8.333], [1.329, 7.822, 4.487], [4.63, 6.466, 5.032], [8.985, 2.827, 4.48], [6.496, 3.176, 5.941], [9.182, 3.492, 7.228], [5.32, 1.405, 7.737], [2.644, 1.395, 8.791], [6.762, 2.793, 2.515], [5.377, 2.226, 10.291], [1.505, 4.039, 1.776], [4.375, 9.994, 9.964], [3.028, 4.582, 10.244]], "O": [[8.733, 8.753, 5.26], [0.41, 0.696, 7.385], [1.12, 4.72, 4.928], [9.841, 6.726, 6.473], [3.857, 3.324, 6.197], [6.498, 6.161, 2.901], [9.48, 2.739, 2.027], [8.321, 7.325, 0.85], [1.872, 9.006, 8.459], [1.095, 6.434, 0.041], [7.084, 9.703, 10.229], [4.07, 2.91, 2.096], [5.525, 8.184, 1.215], [7.149, 6.974, 6.409], [5.557, 0.443, 1.915], [3.883, 5.469, 2.447], [8.347, 0.51, 3.258], [8.109, 1.146, 6.345], [7.73, 3.299, 9.484], [6.079, 5.004, 0.241], [1.015, 8.818, 1.735], [2.649, 5.371, 7.682], [9.874, 0.279, 10.129], [4.312, 6.741, 9.027], [5.112, 8.56, 6.726], [1.566, 2.006, 5.003], [3.346, 8.234, 2.668], [8.52, 8.584, 7.985], [8.522, 5.705, 9.061], [1.945, 10.296, 3.671], [4.184, 1.224, 4.439], [2.625, 10.304, 6.267]], "Si": [[5.802, 7.561, 5.618], [1.851, 8.703, 3.143], [1.897, 0.18, 7.836], [9.054, 4.201, 8.75], [3.811, 5.182, 8.822], [5.654, 9.736, 0.654], [8.271, 2.141, 3.041], [8.602, 7.772, 6.563], [5.202, 2.992, 7.07], [2.689, 0.854, 4.836], [8.17, 2.848, 6.028], [6.083, 3.675, 9.682], [5.488, 2.068, 1.64], [3.223, 4.275, 1.579], [4.363, 1.139, 9.155], [1.268, 4.819, 0.15]], "Ti": [[0.153, 3.962, 3.446], [4.937, 7.153, 3.192], [0.216, 6.355, 4.769]]}}, "structure_relaxed_by_dft": {"cubic_cell_side_angstrom": 10.367, "positions_angstrom": {"La": [[4.961, 3.992, 4.272], [10.036, 8.231, 9.959], [10.013, 0.364, 5.117], [3.132, 8.013, 0.309], [6.674, 7.201, 9.274], [8.208, 0.896, 8.706], [7.775, 8.551, 2.782], [8.039, 5.053, 1.526], [1.002, 1.713, 0.552], [2.888, 7.514, 6.64], [1.438, 3.335, 7.057], [5.883, 0.263, 5.614]], "N": [[5.948, 8.507, 4.247], [9.709, 5.573, 3.324], [0.178, 3.856, 9.598], [5.186, 4.203, 8.333], [1.339, 7.82, 4.486], [4.627, 6.402, 5.069], [8.985, 2.837, 4.497], [6.48, 3.164, 5.934], [9.15, 3.446, 7.262], [5.346, 1.403, 7.759], [2.637, 1.426, 8.766], [6.751, 2.797, 2.538], [5.353, 2.252, 10.299], [1.505, 4.066, 1.777], [4.328, 10.018, 9.962], [3.02, 4.559, 10.231]], "O": [[8.731, 8.687, 5.187], [0.423, 0.745, 7.378], [1.1, 4.761, 4.96], [9.84, 6.728, 6.498], [3.837, 3.286, 6.242], [6.555, 6.234, 2.898], [9.479, 2.779, 2.053], [8.346, 7.363, 0.854], [1.858, 9.017, 8.426], [1.084, 6.427, 0.03], [7.081, 9.742, 10.18], [4.041, 2.87, 2.091], [5.537, 8.216, 1.169], [7.145, 6.959, 6.411], [5.605, 0.438, 1.884], [3.921, 5.447, 2.424], [8.396, 0.533, 3.211], [8.1, 1.119, 6.314], [7.725, 3.299, 9.526], [6.094, 5.029, 0.245], [1.09, 8.825, 1.71], [2.639, 5.346, 7.687], [9.922, 0.303, 10.118], [4.304, 6.729, 9.004], [5.093, 8.497, 6.79], [1.549, 2.016, 4.957], [3.376, 8.186, 2.699], [8.514, 8.605, 7.933], [8.53, 5.709, 9.062], [1.96, 10.284, 3.672], [4.18, 1.243, 4.439], [2.641, 10.322, 6.258]], "Si": [[5.776, 7.525, 5.651], [1.89, 8.692, 3.141], [1.901, 0.194, 7.82], [9.041, 4.195, 8.763], [3.814, 5.165, 8.812], [5.649, 9.763, 0.594], [8.277, 2.168, 3.048], [8.594, 7.767, 6.527], [5.207, 2.987, 7.084], [2.685, 0.869, 4.824], [8.151, 2.839, 6.025], [6.083, 3.692, 9.699], [5.498, 2.071, 1.641], [3.227, 4.265, 1.57], [4.351, 1.16, 9.151], [1.268, 4.817, 0.149]], "Ti": [[0.166, 3.968, 3.479], [4.946, 7.091, 3.272], [0.212, 6.385, 4.786]]}}, "run_times": ["a learned potential's quench at 7 K/ps in LAMMPS, 4 melts to a run, 4 runs (399 to 401 atoms): 3,867 to 3,910 s each on 4 vCPUs (AMD EPYC).", "a learned potential's quench of 6 small cells in LAMMPS (79 atoms): 217 s on 4 vCPUs (AMD EPYC).", "r²SCAN relaxation, 6 runs (79 to 81 atoms): 48 to 224 s each on 16 vCPUs (AMD EPYC, Intel Xeon).", "r²SCAN single point, 6 runs (79 to 81 atoms): 7 to 12 s each on 16 vCPUs (AMD EPYC, Intel Xeon).", "HSE06 single point, 6 runs (79 to 81 atoms): 15 to 41 s each on 16 vCPUs (AMD EPYC, Intel Xeon)."]}